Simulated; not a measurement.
{"reaction": "Co(CO)3 + SiH2Cl2 → Co(SiH2Cl)Cl(CO)3", "what": "Oxidative addition in the gas: the metal inserts into the Si–Cl bond of SiH2Cl2.", "about": "One reaction of two uncharged molecules in the gas. The first is a precursor for atomic layer or chemical vapour deposition, a fragment of one or the product of its earlier exchanges, and the other a co-reactant, etchant, by-product or radical that it may meet. Such reactions run where doses overlap, and are only analogues of those on a surface. The reaction was listed by rule, so the same pair may react faster in another way, and its molecules may never have been made. Each is taken as a monomer, though some, such as BH3 and many of Al's, dimerise. Formulas show which atoms are joined, and no multiple bonds.", "method": {"program": "PySCF 2.15.1, in Gaussian basis sets with density fitting. Elements beyond Kr have scalar-relativistic core potentials, and lighter ones no relativity.", "search": "The learned potential OrbMol-v2 searched each molecule's shapes, conformers and spins. It sought the path from random guesses with the bonds half made, and by drawing the free molecules together, and followed each saddle down on both sides. Isomers of one complex are taken to interconvert freely.", "structures": "The lowest few forms of each molecule and the lowest path's saddles were relaxed in ωB97X-D3(BJ), in def2-TZVP with def2-SVP on C and H. So were that path's intermediates, and the reactants' complex and the deepest one where the potential binds them by over 34 kJ/mol, in one whole spin. That functional also gave the harmonic vibrations (by finite differences), the dipoles, the Mayer bond orders and the Hirshfeld charges, whose free atoms are spherical, spin-restricted Hartree–Fock ones.", "energies": "Single points on those structures in def2-TZVPD, with no counterpoise correction. ωB97M-V is the main method, and each molecule has the spin that is lowest in it. Open shells are unrestricted, and so is a singlet saddle, pair's complex or molecule with a partly filled d shell, where ωB97X-D3(BJ) finds that lower. Those states were tested for stability only in that functional, from which the others start. The d⁰ molecules of Cr, Ru and Os were tested too, unless a doubt says otherwise, but are taken as open shells only where all four functionals prefer that by 8 kJ/mol or more, since exact exchange favours it. Other singlet molecules are restricted and untested. r²SCAN has no exact exchange, and usually puts barriers too low. Spin–orbit coupling is left out, but for the levels of free O, OH and halogen atoms, which are from separate first-order PBE0 runs in our DFT code.", "thermal_terms": "Ideal gases at 1 bar, of rigid rotors with unscaled harmonic vibrations, each in one conformer. The entropy of modes under about 100 cm⁻¹ is damped by Grimme's formula. All the methods share these terms.", "rates": "Transition-state theory from the free reactants over each saddle, with Eckart's tunnelling. That is in series with their meeting, as hard spheres 5 Å across, and with the products' parting, by detailed balance with such a meeting (or for a single product, with its falling apart at kT/h). They're forward rates, in the limit of high pressure, with any complex in a steady state. An error of 10 kJ/mol changes one eightfold at 300 °C. The shared entropies' error can be tenfold too, and isn't in the spread."}, "known_errors": ["Against measurements on small molecules, ωB97M-V missed three of our five marks. Its reaction enthalpies are off by 7 kJ/mol on average (8%) in 27 cases with no transition metal, which passed, and by 20 (24%) in 14 with one, which missed. Its 16 rates of abstraction are off threefold on average, which passed. Its 12 other rates are off twentyfold, and their changes between like cases by 106%, which missed. The worst are its only two of transition metals: Ti(NMe2)4 with NH3 is ten million times too slow, for no known reason, and Fe(CO)4 with H2, which changes spin, 20,000 times too fast. Its 20 activation energies are off by 7 kJ/mol (42%), which missed. In that order CCSD(T), which lacks that Ti case, is off by 6%, 16%, elevenfold, eightfold and 21%. Four more cases have no calculated rate. Nearly all the rates are of silanes and germanes, and none is of Mo, W, Ru, Rh or Ir, nor of an exchange between centres, a silylation, an addition to an oxo or a transfer of O.", "In 47 random cases with a rate, most of them small, a separate search from other random starts gave one over ten times higher in 1 (2%), by 300,000 times, and over ten times lower in 2.", "DFT refines only the potential's lowest saddle for a stage, unless that fails. "], "molecules": {"Co(CO)3": {"spin": "doublet", "charges_e": ["Co +0.06"], "dipole_D": 0.0, "symmetry_number": 6}, "SiH2Cl2": {"spin": "singlet", "reacting_bonds": ["Si–Cl 2.04 Å, order 1.18"], "charges_e": ["Si +0.35"], "dipole_D": 1.23, "symmetry_number": 2}, "Co(SiH2Cl)Cl(CO)3": {"spin": "doublet", "reacting_bonds": ["Co–Si 2.28 Å, order 0.74", "Co–Cl 2.20 Å, order 0.76"], "charges_e": ["Co -0.02"], "dipole_D": 3.19, "symmetry_number": 1}}, "the_parted_bond_in_the_product": "Si–Cl 2.56 Å, order 0.35", "reaction_enthalpy_at_298_K_kJ_mol": {"ωB97M-V": -37.7, "PW6B95-D3(BJ)": -31.8, "PBE0-D3(BJ)": -34.2, "r²SCAN-D4": -44.4, "range": "12.6 kJ/mol, 34% of their mean size", "signs": "agree"}, "of_which_zero_point_kJ_mol": 4.1, "reaction_entropy_at_298_K_J_mol_K": -161.9, "ωB97M-V_reaction_free_energy_at_1_bar_kJ_mol": {"100 °C": 23.4, "200 °C": 40.3, "300 °C": 57.1, "400 °C": 73.8}, "paths": [{"whole_spin": "doublet", "tries": 192, "path": "The lowest found. A lower one may exist.", "stages": [{"saddle_between": "the reactants' complex and the product, by descents in DFT", "imaginary_mode_cm-1": "108i", "enthalpy_over_the_free_reactants_at_298_K_kJ_mol": {"ωB97M-V": 4.0, "PW6B95-D3(BJ)": 3.7, "PBE0-D3(BJ)": -0.8, "r²SCAN-D4": -13.4, "range": "17.4 kJ/mol, of values near zero", "signs": "differ"}, "of_which_zero_point_kJ_mol": 2.7, "entropy_at_298_K_J_mol_K": -168.9, "parting": ["Si–Cl 2.23 Å, order 0.73"], "forming": ["Co–Si 2.47 Å, order 0.51", "Co–Cl 2.24 Å, order 0.57"], "charge_on_the_first_reactants_atoms_e": 0.11, "spin_on_them": 1.05, "structure_Å": "Co 0.00 0.00 0.00; C -0.27 1.57 -0.87; O -0.46 2.56 -1.41; C 0.58 0.40 1.74; O 0.88 0.71 2.79; C -1.77 -0.49 0.32; O -2.85 -0.80 0.49; Cl -0.24 -2.74 -3.26; Si -0.15 -0.91 -2.29; H -1.58 -0.55 -2.45; H 0.72 -0.02 -3.07; Cl 1.29 -1.67 -0.76"}], "lowest_complexes_found": [{"what": "the reactants' complex", "enthalpy_over_the_free_reactants_at_298_K_kJ_mol": {"ωB97M-V": -59.0, "PW6B95-D3(BJ)": -48.6, "PBE0-D3(BJ)": -59.0, "r²SCAN-D4": -71.7, "range": "23.1 kJ/mol, 39% of their mean size", "signs": "agree"}, "entropy_at_298_K_J_mol_K": -160.3, "parting": ["Si–Cl 2.08 Å, order 1.09"], "forming": ["Co–Si 2.25 Å, order 0.77", "Co–Cl 3.51 Å, order 0.04"], "other_bonds_between_the_two": ["Co–H 1.53 Å, order 0.53"], "charge_on_the_first_reactants_atoms_e": 0.17, "spin_on_them": 1.02}]}], "rates": {"°C": [100, 200, 300, 400], "log10_rate_constant_cm3_per_molecule_and_s": {"ωB97M-V": [-15.9, -15.6, -15.5, -15.3], "PW6B95-D3(BJ)": [-15.8, -15.6, -15.4, -15.3], "PBE0-D3(BJ)": [-15.2, -15.1, -15.0, -15.0], "r²SCAN-D4": [-13.4, -13.7, -13.9, -14.0], "range": [2.5, 1.9, 1.6, 1.3]}, "ωB97M-V_log10_chance_per_collision": [-6.3, -6.2, -6.0, -5.9], "ωB97M-V_limited_at_300_°C_by": "a saddle", "ωB97M-V_tunnelling_factor_at_the_highest_saddle": [1.0, 1.0, 1.0, 1.0]}, "doubts": ["A single product has to lose its energy in collisions, so at a reactor's low pressure the rate can be far lower, or the product may fall apart in another way."], "notes_on_the_results": {"doubts": ["In the product an atom bridges the metal and a Si (Si–Cl 2.56 Å, order 0.35), which its formula doesn't show."]}, "run_times": ["search over shapes, conformers and spins, with the learned potential OrbMol-v2, 3 runs (5 to 12 atoms): 13 to 50 s each on 4 vCPUs (AMD EPYC, Intel Xeon).", "ωB97X-D3(BJ) relaxations and vibrations, and single points in four functionals, in PySCF, 3 runs (7 to 12 atoms): 1,132 to 3,704 s each on 16 vCPUs (AMD EPYC, Intel Xeon).", "ωB97X-D3(BJ) relaxations and vibrations, and single points in four functionals, in PySCF (5 atoms): 66 s on 4 vCPUs (AMD EPYC).", "search for a reaction's path, with the learned potential OrbMol-v2, 2 runs (12 atoms): 345 to 375 s each on 16 vCPUs (AMD EPYC, Intel Xeon).", "ωB97X-D3(BJ) saddle search and vibrations, and single points in four functionals, in PySCF (12 atoms): 4,341 s on 16 vCPUs (AMD EPYC).", "ωB97X-D3(BJ) relaxation of a complex, its vibrations, and single points in four functionals, in PySCF (12 atoms): 1,814 s on 16 vCPUs (AMD EPYC)."]}